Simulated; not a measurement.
{"film": "amorphous In–Ga–Zn oxide (In:Ga:Zn = 4:2:3)", "defect": "two H in an oxygen vacancy", "series": "Pairs of H in oxygen vacancies in amorphous In–Ga–Zn oxide (In:Ga:Zn = 4:2:3), from site to site", "method": "Plane-wave PAW DFT in our DFT code, at the one k-point (¼, ¼, ¼) and at the film's own fixed lattice. r²SCAN found the structures, with the middle of a smooth cutoff at 330 eV in the searches and then at 540 eV. HSE06, DD-PBE0 and HISS are single points at those structures, at 510 eV. DD-PBE0 has 1/ε∞ = 0.267 of exact exchange, by the film's calculated ε∞, and HISS is a double range-separated hybrid. An even number of electrons was relaxed without spin, and then tested for a lower magnetic state in r²SCAN, but in the hybrids only at saddles with a narrow gap. \"HSE06, relaxed\" is no single point, but has each structure converged again in HSE06. At each charge DFT relaxed starting structures about the site, and for a full shell that stayed there a learned potential proposed more. The lowest form at the site was taken, which needn't be the lowest in the cell. Where hops were searched, it then settled, step by step, into any lower minimum that it reaches with its electrons kept, either over less than 0.2 eV or, if that minimum is no hop away, by a way no higher than its lowest hop. Values are for the settled form unless they say otherwise. At charge 0 only forms with both H on metals were searched, and others may lie lower. At +2, which was searched less widely, the pair is H₂, or one H on metal with a hydroxyl near it. A hop moves an O or H by over 1.5 Å to another site, or changes what an H is bonded to. It keeps any trapped electrons at every minimum and saddle on its way, and in r²SCAN has a barrier back of at least 0.15 eV. Its barrier is r²SCAN's highest saddle over the start, with no zero-point energy or correction for images. Where it has several, those within 0.1 eV of that one were tested too, and some lower ones, as where its prefactor is large. Its rate adds the waiting time over any of them that lengthens the wait by a quarter or more in some method. An untested one may still be the slowest. A rate is along that one way, and counts no time in any minimum but the start. A hop's end may fall further. A single hop may be undone, so these aren't the activation energies of diffusion. Climbing-image nudged elastic bands (NEBs) ran towards the likeliest neighbouring minima. A saddle was sought at each hump, and any that converged was relaxed down both sides, until saddles, or NEBs with no hump, joined the two ends, or a few rounds had run. The lowest hops found are given, with each sort of end in turn. Rates are from harmonic transition-state theory with quantum modes and no thermal expansion, times Skodje and Truhlar's tunnelling factor for a parabolic barrier. A prefactor is one saddle's rate divided by exp(−barrier/kT), so it includes the zero-point energy, which the barrier leaves out. Every method's rate has r²SCAN's prefactor, in which any other mode within 15 cm⁻¹ of zero counts as 15. The modes are the whole cell's, at the lower cutoff. Structures and charges are r²SCAN's. In, Ga and Zn count as bonded to O within 2.65, 2.35 and 2.5 Å, and to H within 2.45, 2.2 and 2.25. A bond to O is broken or made if it passes that by 0.15 Å on both sides. Coordinates are in Å from the O, the vacant site, the H or the middle of two H.", "film's_making": "The film is modelled by 6 cubic, periodic and stoichiometric cells of 168 atoms, with no surface and no hydrogen of their own. A learned potential cooled each from a melt, at 10 K/ps from 1,900 to 700 K, at no pressure. 2 more of this film's cells were dropped for beginning to crystallise. r²SCAN relaxed the cells to zero pressure, though a cube keeps a shear stress of about 1 GPa, and aged them: it put a vacancy (neutral, and +2) or a proton at each O, or a hydride beside each metal atom, relaxed, undid that and relaxed again, and kept any form that was over 0.04 eV lower with no O–O or metal–metal bond. A wider search can still find lower ones. A sputtered or ALD film isn't made so, and its structure may differ.", "known_errors": "At 34 sites r²SCAN's search was repeated with twice the effort and another seed. Of their 50 lowest barriers, 37 stayed within 0.05 eV. The rest moved by a median of 24%, and three several-fold, mostly as the defect began in another form. At the full cutoff and with opposite finite differences, 12 hops' r²SCAN prefactors moved by 0.08 of a decade (root mean square; 20%), but the harmonic approximation itself wasn't tested. Converged again in cells eight times as large, in r²SCAN at the lower cutoff, 61 barriers moved by 0.10 eV (root mean square; 12% of their mean), and most where the defect rearranges the film widely. Nine more had saddles whose filled level lay over r²SCAN's conduction edge or within 0.3 eV of it, and at least four of those ionised. Even with their electrons kept at the defect, the nine fell by 25% on average (17% in HSE06 at those structures), and two by over 75%. At the same structures, 31 r²SCAN barriers differed in VASP by 0.05 eV (root mean square; 6%). Against the RPA at the same structures, 36 barriers of defects with H were on average 12% lower in r²SCAN, and 7 to 8% in HSE06 and DD-PBE0, while HISS's scattered by 12%. For 24 of bare vacancies, the root mean square difference was 5% in HSE06 and DD-PBE0, 10% in r²SCAN and 14% in HISS.", "lab_check": "We found no measured barrier or rate that is known to be this defect's, so these values are unchecked. Models of films' anneals and transistors' drift that were built on like calculations have missed their tests against measurements.", "cell": {"atoms": "In32 Ga16 Zn24 O96", "side_Å": 13.0, "film's_density_g/cm³": 6.04}, "site": "cell 3, site 76 (In4), an O that was chosen at random, apart from its cell's others, but its defect then led to a lower form of the cell, in which it needn't be a typical one", "charges": [{"charge": "0", "start": {"vacant_O_site_in_the_perfect_film": {"its_metals_(and_how_many_O_each_has)": "In at 2.09 Å (6 O), In at 2.19 Å (6 O), In at 2.24 Å (5 O), In at 2.28 Å (6 O)", "Bader_charge_e": -1.29, "electron's_potential_energy_over_the_mean_at_O_eV": 0.42}, "hydrogen_is": "two H on metals", "hydrogen": [{"nearest_O_Å": 2.62, "its_metals": "In at 1.85 Å (5 O), In at 2.23 Å (5 O)", "other_H_Å": 2.596, "Bader_charge_e": -0.49}, {"nearest_O_Å": 2.445, "its_metals": "In at 1.73 Å (3 O), In at 2.26 Å (5 O)", "other_H_Å": 2.596, "Bader_charge_e": -0.38}]}, "search": "31 relaxations at neighbouring places, 15 NEBs and 15 saddles", "ionising": "It can give electrons to the conduction band, as it becomes one H on metal and a hydroxyl. In r²SCAN the lowest such way found has its top 1.36 eV over the start. That is only an upper bound, and has no rate, since the band lies well over its true edge at this k-point.", "hops": [{"hop": "from two H on metals to one H on metal and a hydroxyl", "saddles_on_the_way": 1, "H_moves_Å": [0.15, 1.05], "film's_change": {"furthest_move": "O by 0.80 Å", "move_over_0.5_Å": "1 O", "bonds_broken": "1 In–O and 1 Zn–O"}, "saddle": {"its_unstable_mode_moves_most": "H", "hydrogen": [{"nearest_O_Å": 2.61, "its_metals": "In at 1.85 Å (5 O), In at 2.21 Å (5 O)", "other_H_Å": 2.992, "Bader_charge_e": -0.49}, {"nearest_O_Å": 1.432, "next_O_Å": 2.96, "between_those_O_Å": 3.1, "nearest_O's_metals": "Zn at 2.04 Å (4 O), In at 2.06 Å (5 O), In at 2.12 Å (5 O)", "its_metals": "In at 1.85 Å (3 O), In at 2.45 Å (5 O)", "other_H_Å": 2.992, "Bader_charge_e": 0.03}], "atoms_within_3.5_Å_of_the_moving_H_xyz": "H 0.00 0.00 0.00; O -0.50 -1.34 -0.07; In 0.40 1.81 -0.04; In -2.37 -0.53 -0.32; Zn 0.80 -2.37 -1.27; In -0.11 -2.24 1.81; O 2.38 -1.28 -1.22; H -1.13 1.69 2.19; O 2.06 -0.71 2.20; O -1.88 -0.75 -2.43; Ga 2.86 -1.40 0.61; O 1.73 2.34 -1.58; O 1.49 -3.02 0.64; O -3.16 1.32 -0.42", "imaginary_wavenumber_cm⁻¹": 730}, "end": {"hydrogen_is": "one H on metal and a hydroxyl", "hydrogen": [{"nearest_O_Å": 2.605, "its_metals": "In at 1.81 Å (5 O), In at 2.27 Å (5 O)", "other_H_Å": 3.628, "Bader_charge_e": -0.48}, {"nearest_O_Å": 0.99, "next_O_Å": 2.58, "between_those_O_Å": 3.0, "nearest_O's_metals": "In at 2.15 Å (5 O), In at 2.18 Å (6 O), Zn at 2.22 Å (4 O)", "other_H_Å": 3.628, "Bader_charge_e": 0.52}], "trapped_electrons": {"of_the_highest_filled_level": "In with 3 O has 27% (and gains 0.95 e)"}}, "end_over_the_start_eV": {"r²SCAN": 0.11, "HSE06": 0.1, "DD-PBE0": 0.13, "HISS": 0.3, "HSE06, relaxed": 0.13}, "barrier_eV": {"r²SCAN": 0.54, "HSE06": 0.6, "DD-PBE0": 0.62, "HISS": 0.78, "HSE06, relaxed": 0.61}, "barrier's_range_across_methods": {"eV": 0.24, "percent_of_their_mean": 37}, "zero-point_change_eV": -0.08, "rates": {"100 °C": {"prefactor_THz": 230.0, "log10_of_the_rate_per_second": {"r²SCAN": 7.0, "HSE06": 6.3, "DD-PBE0": 5.9, "HISS": 3.8, "HSE06, relaxed": 6.1}, "range_in_decades": 3.2, "H's_rate_over_D's": 2.1}, "250 °C": {"prefactor_THz": 120.0, "log10_of_the_rate_per_second": {"r²SCAN": 8.8, "HSE06": 8.3, "DD-PBE0": 8.0, "HISS": 6.6, "HSE06, relaxed": 8.2}, "range_in_decades": 2.3, "H's_rate_over_D's": 1.7}, "400 °C": {"prefactor_THz": 86.0, "log10_of_the_rate_per_second": {"r²SCAN": 9.9, "HSE06": 9.4, "DD-PBE0": 9.3, "HISS": 8.1, "HSE06, relaxed": 9.3}, "range_in_decades": 1.8, "H's_rate_over_D's": 1.5}}, "notes": ["At the end, in r²SCAN, the highest filled level lies over the conduction edge or within 0.3 eV of it, so in a larger cell the band may take its electrons."]}, {"hop": "H moves among the metals", "saddles_on_the_way": 3, "H_moves_Å": [0.45, 2.68], "film's_change": {"furthest_move": "O by 2.08 Å", "move_over_0.5_Å": "6 O, 1 Zn and 1 In", "bonds_broken": "3 In–O and 2 Zn–O", "bonds_made": "3 In–O and 4 Zn–O"}, "saddle": {"its_unstable_mode_moves_most": "H", "hydrogen": [{"nearest_O_Å": 2.567, "its_metals": "In at 1.81 Å (5 O), In at 2.08 Å (5 O)", "other_H_Å": 2.099, "Bader_charge_e": -0.46}, {"nearest_O_Å": 2.52, "its_metals": "In at 1.78 Å (4 O), In at 2.07 Å (4 O)", "other_H_Å": 2.099, "Bader_charge_e": -0.42}], "atoms_within_3.5_Å_of_the_moving_H_xyz": "H 0.00 0.00 0.00; In 1.39 -0.51 -1.00; In -1.95 0.24 0.64; H -0.09 -0.72 1.97; O -2.09 -0.96 -1.03; O 0.62 0.78 -2.51; O -1.00 1.87 1.68; O 2.90 0.35 0.34; In 0.62 0.72 2.83; O 0.95 -2.78 -0.58; In -1.12 -2.74 -0.93; Zn 0.33 2.56 -1.95", "imaginary_wavenumber_cm⁻¹": 72}, "end": {"hydrogen_is": "two H on metals", "hydrogen": [{"nearest_O_Å": 2.554, "its_metals": "In at 1.81 Å (5 O), In at 2.19 Å (5 O), In at 2.35 Å (4 O)", "other_H_Å": 2.327, "Bader_charge_e": -0.46}, {"nearest_O_Å": 2.542, "its_metals": "In at 1.89 Å (4 O), In at 1.96 Å (4 O)", "other_H_Å": 2.327, "Bader_charge_e": -0.47}]}, "end_over_the_start_eV": {"r²SCAN": 0.41, "HSE06": 0.64, "DD-PBE0": 0.69, "HISS": 1.03, "HSE06, relaxed": 0.67}, "barrier_eV": {"r²SCAN": 0.74, "HSE06": 0.95, "DD-PBE0": 1.0, "HISS": 1.33, "HSE06, relaxed": 0.98}, "barrier's_range_across_methods": {"eV": 0.58, "percent_of_their_mean": 58}, "zero-point_change_eV": -0.11, "rates": {"100 °C": {"prefactor_THz": 370.0, "log10_of_the_rate_per_second": {"r²SCAN": 4.5, "HSE06": 1.7, "DD-PBE0": 1.0, "HISS": -3.4, "HSE06, relaxed": 1.4}, "range_in_decades": 7.9, "H's_rate_over_D's": 0.9}, "250 °C": {"prefactor_THz": 240.0, "log10_of_the_rate_per_second": {"r²SCAN": 7.2, "HSE06": 5.2, "DD-PBE0": 4.7, "HISS": 1.6, "HSE06, relaxed": 5.0}, "range_in_decades": 5.6, "H's_rate_over_D's": 1.0}, "400 °C": {"prefactor_THz": 200.0, "log10_of_the_rate_per_second": {"r²SCAN": 8.7, "HSE06": 7.2, "DD-PBE0": 6.8, "HISS": 4.4, "HSE06, relaxed": 7.0}, "range_in_decades": 4.4, "H's_rate_over_D's": 1.0}}}, {"hop": "H moves among the metals", "saddles_on_the_way": 1, "H_moves_Å": [0.91, 3.73], "film's_change": {"furthest_move": "O by 1.21 Å", "move_over_0.5_Å": "1 O and 1 Zn", "bonds_broken": "2 Zn–O", "bonds_made": "1 Ga–O"}, "saddle": {"its_unstable_mode_moves_most": "H", "hydrogen": [{"nearest_O_Å": 2.584, "its_metals": "In at 2.04 Å (3 O), In at 2.31 Å (5 O)", "other_H_Å": 3.33, "Bader_charge_e": -0.51}, {"nearest_O_Å": 2.517, "its_metals": "In at 1.87 Å (3 O), Zn at 2.18 Å (3 O)", "other_H_Å": 3.33, "Bader_charge_e": -0.41}], "atoms_within_3.5_Å_of_the_moving_H_xyz": "H 0.00 0.00 0.00; In 1.01 -0.22 1.56; Zn -0.73 0.05 -2.06; O 0.78 -1.15 -2.10; O -0.26 1.53 2.06; Zn -0.06 2.62 0.55; O 2.67 -0.51 0.19; O -2.27 -1.00 1.36; Ga 2.38 -0.41 -1.60; O -2.57 0.38 -1.84; O -0.86 -3.11 -0.70; H -0.01 -0.76 3.24; In -1.35 -2.81 1.43; O -2.06 2.79 0.14; O 2.26 1.27 -2.35"}, "end": {"hydrogen_is": "two H on metals", "hydrogen": [{"nearest_O_Å": 2.686, "its_metals": "In at 1.81 Å (3 O)", "other_H_Å": 4.11, "Bader_charge_e": -0.43}, {"nearest_O_Å": 2.516, "its_metals": "Zn at 1.64 Å (3 O), Zn at 1.65 Å (3 O)", "other_H_Å": 4.11, "Bader_charge_e": -0.45}]}, "end_over_the_start_eV": {"r²SCAN": 0.56, "HSE06": 0.7, "DD-PBE0": 0.72, "HISS": 0.91}, "barrier_eV": {"r²SCAN": 1.07, "HSE06": 1.29, "DD-PBE0": 1.33, "HISS": 1.64, "HSE06, relaxed": 1.26}, "barrier's_range_across_methods": {"eV": 0.57, "percent_of_their_mean": 43}, "notes": ["At the end, relaxing in HSE06 led to another structure, with a move of 1.1 Å, so that has no value.", "It has no rates, as the start or the saddle has another imaginary mode, or the saddle none."]}]}], "note_on_the_runs": "A run of rough relaxations has up to four, with the time of all and the steps of the longest.", "run_times": ["rough r²SCAN relaxations of a search, in our DFT code, 8 runs (169 atoms): 193 to 852 s each on 8 vCPUs (AMD EPYC).", "rough r²SCAN bands, with their saddles and descents, in our DFT code, 15 runs (169 atoms): 152 to 1,556 s each on 8 vCPUs (AMD EPYC).", "r²SCAN saddle search and single point, in our DFT code, 4 runs (169 atoms): 229 to 410 s each on 8 vCPUs (AMD EPYC).", "single points in HSE06, DD-PBE0, HISS, with the search for lower states, in our DFT code, 6 runs (169 atoms): 37 to 99 s each on one H200.", "HSE06 saddle search and single point, in our DFT code, 3 runs (169 atoms): 33 to 49 s each on one H200.", "r²SCAN relaxation and single point, in our DFT code, 3 runs (169 atoms): 156 to 273 s each on 8 vCPUs (AMD EPYC).", "HSE06 relaxation and single point, in our DFT code, 3 runs (169 atoms): 21 to 35 s each on one H200.", "the whole cell's rough r²SCAN force constants, by finite differences, in our DFT code, 4 runs (169 atoms): 175 to 196 s each on one H200.", "the whole cell's rough r²SCAN force constants, by finite differences, in our DFT code (169 atoms): 185 s on one H100.", "single points in r²SCAN, HSE06, DD-PBE0, HISS, with the search for lower states, in our DFT code, 2 runs (169 atoms): 41 to 51 s each on one H100."]}